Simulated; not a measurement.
{"formula": "K(O2)4", "space_group": "P1", "property": "magnetic ordering temperature, exchange couplings and magnons", "method": {"name": "r²SCAN linear response, with a classical Monte Carlo", "program": "The DFT code and UppASD 6.0.2", "known_error": "Our tests had too few crystals with such spins to give its error."}, "notes": ["These values belong to the calculated collinear order, which may well not be the real one, and another order would have others.", "The spins are turned slightly, with all the electrons free to relax, and the energy is mapped on E = −Σ J e·e over pairs of unit vectors, so a positive J favours parallel spins.", "The response is on a k-mesh of 240 points, with 102 empty bands and a smearing of 0.05 eV.", "The Curie–Weiss temperature is much rougher than an ordering temperature, and can have the wrong sign where couplings compete.", "An element's sites are numbered as they come in the structure.", "The remaining notes are on the crystal's structure and ground state.", "A non-collinear magnetic order, of which none was calculated, may be lower.", "Where the moments lie on non-metals, the gap in r²SCAN+rVV10 can be far narrower than a hybrid functional's.", "r²SCAN+rVV10 can choose the wrong magnetic order, or give one to a crystal that really has none."], "caution": "Some of these results are doubtful; see the notes after them.", "values": {"curie_temperature_K": null}, "structure": {"cell": {"a": 5.247, "b": 5.478, "c": 5.48, "alpha": 90.36, "beta": 105.13, "gamma": 113.7}, "sites": [["K", "1a", 0, 0, 0], ["O", "1a", 0.0076, 0.5756, 0.2992], ["O", "1a", 0.1746, 0.4848, 0.4103], ["O", "1a", 0.2762, 0.0077, 0.6249], ["O", "1a", 0.4386, 0.9079, 0.7439], ["O", "1a", 0.5594, 0.1016, 0.2644], ["O", "1a", 0.7264, 0.005, 0.3822], ["O", "1a", 0.7428, 0.5084, 0.6662], ["O", "1a", 0.9191, 0.428, 0.7923]], "relaxed_in": "r²SCAN+rVV10", "starting_structure": "a guess, made by putting other elements into another crystal's structure, and relaxing or resizing it with learned potentials"}, "ground_state": {"method": "r²SCAN+rVV10", "program": "dft", "energy_above_hull_meV_per_atom": 17, "magnetic_order": "ferrimagnetic", "kind_of_order_is_decided_in_this_method": false}, "notes_on_the_results": {"notes": ["None of the figures below is given as a value, since its spins lie on molecules or small clusters, whose atoms turn together, and the model takes each atom for a spin of its own.", "In this calculation it is an insulator, with a gap of 0.25 eV. That is judged on a k-mesh, between whose points so narrow a gap may close. Its spins are O7 0.85, O2 0.88, O8 0.79, O1 0.87, O4 0.78, O5 0.78, O3 0.76 and O6 0.77 μB, with what they induce around them.", "The chief couplings in meV, each with the first atom's number of such neighbours and how their spins lie: O2–O1 +767.1 (1 at 1.21 Å, parallel); O7–O8 +677.6 (1 at 1.23 Å, parallel); O4–O3 +587.3 (1 at 1.24 Å, parallel); O5–O6 +592.2 (1 at 1.24 Å, parallel); O2–O4 −0.27 (1 at 2.58 Å, opposed); O1–O3 +0.8 (1 at 2.59 Å, opposed); O5–O3 +18.3 (1 at 2.70 Å, parallel); O1–O4 −42.4 (1 at 2.85 Å, opposed); O4–O5 +8.8 (1 at 2.85 Å, parallel); O2–O3 −39.0 (1 at 2.88 Å, opposed); O8–O1 −26.2 (1 at 2.92 Å, opposed), +1.0 (1 at 5.21 Å, opposed), 0.0 (1 at 5.21 Å, opposed); O2–O5 −31.3 (1 at 2.94 Å, opposed).", "All of one atom's couplings add up to: O7 +721, O2 +865, O8 +707, O1 +859, O4 +652, O5 +657, O3 +646, O6 +642 meV. In such a sum each counts as positive where it favours this order. The model fades them out between 7 and 14 Å, and each sum is of the faded ones, though the chief couplings are given whole. In the model, parallel spins lie 47 meV per spin above this order, with the structure held.", "This order isn't quite stable in the model, but cooling it in UppASD finds nothing that is lower by a thousandth of its energy.", "In a classical Monte Carlo (UppASD) it orders at 100 K, against 3050 K in mean field. In one direction its order has next to no stiffness, since its layers or chains are hardly coupled or since couplings cancel, and a lone layer or chain of such spins never quite orders. So the Monte Carlo's figure is only an estimate: the temperature at which the order spreads across the finite sample that was simulated, or across one of its layers. Whether and where the real crystal orders would depend on its anisotropy and on quantum fluctuations, which are left out. The Curie–Weiss temperature is +2430 K for these classical spins. In a ferrimagnet the Curie–Weiss temperature describes only the susceptibility far above the transition, and says little about the transition itself.", "Magnons, by UppASD's linear spin-wave theory without anisotropy: their band is 3740 meV wide, and some spins twist almost freely, at least in one direction, so no stiffness is given for the long waves. The highest magnons lie above this calculation's gap of about 0.25 eV, though the theory assumes that they lie far below the electrons' own excitations. So their bandwidth may be far too high.", "With the same couplings, quantum spins that all had one S would have mean-field and Curie–Weiss temperatures (S + 1)/S times as large as these classical ones. But the model's moments differ in size, and if the real spins do too, no such factor holds.", "The remaining notes are on the crystal's structure and ground state.", "The crystal's relaxation began in space group C2/m with 9 atoms in the primitive cell, and didn't keep that symmetry.", "Started from a learned potential's guess instead, DFT relaxes the crystal into another form, with space group Cmmm and 14.21 Å³ per atom, which is 14 meV per atom lower, and which the energy above the hull doesn't count."]}, "run_times": {"this_property": ["r²SCAN single point (9 atoms, 120 k-points, spin-polarised, light settings): 34 s on 4 vCPUs (Intel Xeon).", "r²SCAN single point with exchange couplings (9 atoms, 240 k-points, spin-polarised): 28 min on 16 vCPUs (Intel Xeon).", "UppASD, classical Heisenberg Monte Carlo temperature scan with the model's ground state and spin waves (8 spins and 2,658 couplings per cell, supercells of some thousands of spins): 30 s on 16 vCPUs (AMD EPYC).", "Together these used 7.5 vCPU-hours."]}}